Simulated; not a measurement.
{"series": "Pairs of Si on a site of Zr with a defect on a site of Zr in monoclinic ZrO2, at the charge -1", "what_changes": "the partner", "about": "These values are gathered from the members' own records, and the series may have further members that aren't given here. A pair of members is compared in the methods that have both. The methods disagree on it if two put it in opposite orders, each by more than any stated margin, and it's otherwise too close to tell if one is within that margin. Signs are counted likewise. A percentage is null where the mean size is within the margin. Agreement between methods doesn't show that they're right.", "quantities": [{"quantity": "the relaxation volume with the Fermi level tied to the valence band's edge, in Å³", "methods_and_checks": ["Plane-wave PAW DFT, from supercells' stresses, with each method on its own lattice. Against measurements, and as a share of their mean size, HSE06 missed the volumes of 12 dopants in Si, Ge, GaAs and diamond by 20% on average, the pressure shifts of 16 levels in Si, Ge, GaAs and InP by 19%, and the traceless dipoles of 6 defects in Si and diamond by 26%, with every clear sign right. Most of those levels' shifts are largely the band's own. No other host was checked, and so no oxide or nitride."], "members": [{"member": "Al on a site of Zr", "HSE06": -5.2, "DD-r²SCAN": -3.3, "r²SCAN": -3.3}, {"member": "Ga on a site of Zr", "HSE06": -2.6, "DD-r²SCAN": -0.8, "r²SCAN": -0.6}, {"member": "La on a site of Zr", "HSE06": 11.6, "DD-r²SCAN": 14.4, "r²SCAN": 14.5}, {"member": "Nb on a site of Zr", "HSE06": 1.0, "DD-r²SCAN": 4.3, "r²SCAN": 3.8}, {"member": "Sc on a site of Zr", "HSE06": 1.1, "DD-r²SCAN": 3.4, "r²SCAN": 3.1}, {"member": "Ta on a site of Zr", "HSE06": 3.0, "DD-r²SCAN": 6.5, "r²SCAN": 5.5}, {"member": "Ti on a site of Zr", "HSE06": -0.8, "DD-r²SCAN": 1.5, "r²SCAN": 1.2}, {"member": "Y on a site of Zr", "HSE06": 9.5, "DD-r²SCAN": 12.7, "r²SCAN": 12.5}], "agreement": {"margin": 0.7, "all methods": {"on_each_member's_sign": {"agree": 6, "disagree": 1, "too_close_to_tell": 1}, "on_each_pair's_order": {"agree": 27, "disagree": 0, "too_close_to_tell": 1}}, "DD-r²SCAN against HSE06": {"on_each_member's_sign": {"agree": 7, "disagree": 1}, "on_each_pair's_order": {"agree": 27, "disagree": 0, "too_close_to_tell": 1}, "mean_difference": 2.64, "mean_absolute_difference_as_percent_of_the_mean_size": 60.6, "mean_absolute_difference_in_changes_between_members_as_percent_of_their_mean_size": 11.7}, "r²SCAN against HSE06": {"on_each_member's_sign": {"agree": 6, "disagree": 1, "too_close_to_tell": 1}, "on_each_pair's_order": {"agree": 27, "disagree": 0, "too_close_to_tell": 1}, "mean_difference": 2.39, "mean_absolute_difference_as_percent_of_the_mean_size": 54.9, "mean_absolute_difference_in_changes_between_members_as_percent_of_their_mean_size": 8.0}}}]}